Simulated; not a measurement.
{"formula": "GaAsO3", "space_group": "Pcca", "property": "orbital make-up of the electronic states", "method": {"name": "r²SCAN, with Löwdin's projections of the states", "program": "our DFT code", "known_error": "In our tests on 61 crystals, our DFT code and VASP agreed within 0.05 eV on a centre and 1 point on a share nine times in ten, but another choice of orbitals often changes a share by 10 to 60% of itself, and typically moves a centre by 0.1 eV, or by 0.3 for an early metal's d and 0.7 for a metal's p."}, "notes": ["Our DFT code projects the states on free atoms' orbitals, made orthogonal by Löwdin's method, and our own script averages over energy, so counts and shares are approximate.", "A shell's centre is the mean energy of the middle 80% of its filled states, over all its element's atoms, and its marks are the means around their 10% and 90% points. Its count includes its share of the bonds, so a formally empty shell has one too.", "What a shell has below the lowest energy that is counted, as in the 2s bands of N, O and F, is left out, so its count can be short.", "Energies are from the valence-band top, and states are counted down to −12 eV, or −17 for Ga 4s and As 4s. A shell may have gaps between its marks, so its centre is a mean and needn't be a level. Weight in a distant band can pull a mark far out, and the centre too.", "The shares of the highest filled and the lowest empty state are means over any states that are degenerate with them. Those within 0.3 eV can differ, since a flatter band nearby can outweigh that state.", "The rest of the states lies in shells that aren't named, such as most elements' outer s, or in no orbital, as between the atoms.", "The remaining notes are on the crystal's structure and ground state.", "The gap in r²SCAN is typically 20 to 30% too narrow, by our tests."], "values": {"filled_shells": {"Ga 4s": {"electrons_per_atom": 0.5, "centre_eV": -6.64, "lower_mark_eV": -9.8, "upper_mark_eV": -4.3}, "Ga 4p": {"electrons_per_atom": 0.8, "centre_eV": -4.45, "lower_mark_eV": -7.2, "upper_mark_eV": -2.2}, "As 4s": {"electrons_per_atom": 1.5, "centre_eV": -7.82, "lower_mark_eV": -11.2, "upper_mark_eV": -0.7}, "As 4p": {"electrons_per_atom": 1.6, "centre_eV": -4.73, "lower_mark_eV": -6.9, "upper_mark_eV": -1.3}, "O 2p": {"electrons_per_atom": 4.9, "centre_eV": -3.62, "lower_mark_eV": -7.3, "upper_mark_eV": -1.3}}, "shares_within_0.3_eV_of_the_valence_band_top_percent": {"O 2p": 68, "As 4s": 17, "As 4p": 12, "Ga 4p": 1, "the rest": 2}, "shares_within_0.3_eV_of_the_conduction_band_bottom_percent": {"As 4p": 65, "O 2p": 9, "Ga 4s": 6, "Ga 4p": 1, "the rest": 18}, "shares_of_the_highest_filled_state_percent": {"O 2p": 70, "As 4s": 17, "As 4p": 11, "the rest": 1}, "shares_of_the_lowest_empty_state_percent": {"As 4p": 66, "O 2p": 7, "Ga 4s": 7, "Ga 4p": 1, "the rest": 19}}, "structure": {"cell": {"a": 5.232, "b": 4.862, "c": 9.943}, "sites": [["Ga", "4d", 0.25, 0, 0.1479], ["As", "4e", 0.25, 0.5, 0.4184], ["O", "4c", 0, 0.1463, 0.25], ["O", "8f", 0.0933, 0.2779, 0.5422]], "relaxed_in": "r²SCAN", "starting_structure": "a guess, made by putting other elements into another crystal's structure, and relaxing or resizing it with learned potentials"}, "ground_state": {"method": "r²SCAN", "program": "our DFT code", "energy_above_hull_meV_per_atom": 128, "magnetic_order": "none"}, "run_times": {"this_property": ["Our DFT code, r²SCAN single point with density of states (20 atoms, 75 k-points, 792-point k-mesh for the density of states): 49 s on 16 vCPUs (Intel Xeon)."]}}